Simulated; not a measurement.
{"material": "P4/mmm TiAl(101) on R-3 ZnGeO₃(0001)", "family": "metals on semiconductors and insulators", "design": {"substrate": "ZnGeO3", "film": "TiAl", "fit": 1}, "method": "One abrupt interface between two stoichiometric slabs in vacuum, at 0 K, with the film strained to the substrate. Indices are on the axes of each space group's standard setting. Each crystal was relaxed beforehand in r²SCAN+rVV10 in VASP. The learned potential PET-MAD ranked its faces and endings, and with D3 chose the arrangement, and but for magnetic metals and some other magnets set the film's thinning and inner displacements and each slab's far face, which DFT holds as they are. r²SCAN+rVV10 in our DFT code (PAW, 480 eV, dipole correction) relaxed up to 6 Å on each side of the interface, and the same atoms of each slab alone, for up to three pairs of endings. The values are those of the pair with the highest work of separation less the cost of its two cuts, which is the potential's less what the bare slabs gain in DFT. Band edges are those of the unstrained bulk crystals in HSE06, plus any spin–orbit shift from r²SCAN in VASP, lined up by the atoms' potentials in each slab's middle, and followed to the interface along any field there.", "check_against_measurements": {"summary": "The barriers were compared with published measurements on 249 pairs, whatever face was measured and with a pair's two barriers related by its measured gap, and were 0.45 eV off for electrons and 0.53 for holes (root mean square), with the largest misses on wide gaps. Their differences between two substrates under one metal beat predicting none, though for electrons only narrowly without the gaps of over 5 eV, but those between two metals on one substrate didn't: they were 0.44 eV off against 0.38, though 70% of those measured at 0.2 eV or more had the right sign. The works were compared with those of 62 pairs, mostly from liquid drops on ceramics or glass and then raised by 28% (the median by which the solid metals' calculated surface energies exceed their liquids' measured surface tensions), and were 0.76 J/m² too high on average, most of all on nitrides, SiC and diamond, and their differences were worse than predicting none (1.04 against 0.54 J/m²). The dipole is unchecked. Where two metals' barriers were calculated to differ by 0.65 eV or more, the measured difference was typically a third of that, so a ranking of metals is the calculation's, and may not hold in real contacts. The 25 electron barriers that were calculated at 0.6 eV or less, with 1.5 eV or more for holes, were 0.5 eV too low on average. About a fifth of the library was added after this comparison: most of its magnets, ordered alloys and semimetals, every crystal of over 24 atoms, and those with Pr, Nd or a noble gas. Eleven electron barriers with those metals, seven of them Cr's, were then 0.77 eV off, or 0.43 without Cr on BN, which was 2.2 eV too low. Three more were stopped unfinished.", "properties": {"electron barrier": {"bar": "missed, with an error in a change of substrate of 0.63 eV, against a bar of 0.40 and 1.31 for predicting no change", "least_change_taken_as_resolved": "0.65 eV"}, "hole barrier": {"bar": "missed, with an error in a change of substrate of 0.80 eV, against a bar of 0.40 and 1.71 for predicting no change", "least_change_taken_as_resolved": "0.8 eV"}}, "failed": {"a barrier's change between two metals on one substrate": "an error of 0.44 eV, against a bar of 0.40 and 0.38 for predicting no change", "work of separation": "an error in a change of 1.04 J/m², against a bar of 0.45 and 0.54 for predicting no change"}}, "known_limit": "Against measurements of liquid metals on crystals with a gap, this method's works of separation did worse than predicting no change. They are those of ideal, clean faces, and can be many times the measured ones, above all on diamond, SiC and nitrides. Our DFT code often warns that a k-mesh, which is shifted off Γ, lacks the crystal's symmetry. For 107 bulk crystals with that warning, the HSE06 gaps were within 0.1 eV of VASP's. Its effect on the slabs is untested.", "warnings": ["Nothing tests how far the two crystals would react in time, or whether this interface could be grown. Other faces, endings or oxygen contents can give very different values."], "substrate": {"formula": "ZnGeO3", "space_group": "R-3", "lattice_lengths_A": [4.965, 4.965, 13.788], "face": "(0001)", "cells_in_the_ending": 1, "outer_planes_before_relaxing": "Zn, O₃ at 0.8 Å, Ge₂ at 1.8 Å, O₃ at 2.9 Å", "on_the_relaxed_bare_face": "each element's outermost atom lies at a depth of 0.0 Å for Zn, 0.3 Å for O and 1.2 Å for Ge", "hse06_gap_eV": 4.46, "r2scan_rvv10_gap_without_spin_orbit_coupling_eV": 3.2, "spin_orbit_coupling_included": true, "bare_ionisation_energy_eV": 7.7, "bare_electron_affinity_eV": 3.24}, "film": {"formula": "TiAl", "space_group": "P4/mmm", "lattice_lengths_A": [2.806, 2.806, 4.061], "face": "(101)", "cells_in_the_ending": 1, "outer_planes_before_relaxing": "TiAl, TiAl at 2.3 Å", "on_the_relaxed_bare_face": "each element's outermost atom lies at a depth of 0.0 Å for Al and 0.1 Å for Ti", "note": "The lattice lengths are the unstrained crystal's, and the bare levels the strained film's.", "bare_work_function_eV": 4.41}, "fit": "3 cells of TiAl(101) on 2 of ZnGeO₃(0001), with [10-1] along [1-210], in 42.7 Å² and 110 atoms; the film is strained by +2.2% and +0.6% in the plane and −0.5% along its normal", "values": {"electron_barrier_eV": 0.43, "hole_barrier_eV": 4.03, "work_of_separation_J_per_m2": 1.46, "shortest_distance_across_A": 2.25, "interface_dipole_eV": 0.75}, "standard_errors": {}, "definitions": {"electron_barrier_eV": "The substrate's conduction edge less the Fermi level.", "hole_barrier_eV": "The Fermi level less the substrate's valence edge.", "work_of_separation_J_per_m2": "The energy to part the interface into two relaxed slabs, with the film still strained.", "shortest_distance_across_A": "The shortest distance between an atom of the substrate and one of the film.", "interface_dipole_eV": "How far joining raises the film's levels against the substrate's, from where a common vacuum level puts them."}, "search": ["the learned potential PET-MAD, with D3's dispersion, relaxed 32 placings, and has a work of separation of 1.72 J/m² for this one", "ZnGeO₃ ends, before relaxing and in one cell of its face, in Zn, O₃ at 0.8 Å, Ge₂ at 1.8 Å, O₃ at 2.9 Å", "TiAl ends, before relaxing and in one cell of its face, in TiAl, TiAl at 2.3 Å", "TiAl's (101) is (111) on the fcc-like axes that are often used for it"], "other_endings": [], "bonding": "shortest distance across 2.25 Å (Ti–O, the film's atom first); contacts within 1.17 times their covalent radii and 0.7 Å of both atoms' shortest: Ti–O 7.0 per nm² at 2.25–2.49 Å, Al–Zn 7.0 per nm² at 2.58–2.59 Å, Ti–Zn 7.0 per nm² at 2.59–2.60 Å", "structure": {"cell_A": [[4.965, 0.0, 0.0], [0.0, 8.6, 0.0], [0.0, 0.0, 40.96]], "symbols": "Zn O O O Ge Ge O O O Zn Zn O O O Ge Ge O O O Zn Zn O O O Ge Ge O O O Zn Zn O O O Ge Ge O O O Zn Zn O O O Ge Ge O O O Zn Zn O O O Ge Ge O O O Zn Zn O O O Ge Ge O O O Zn Zn O O O Ge Ge O O O Zn Ti Al Ti Al Ti Al Ti Al Ti Al Ti Al Ti Al Ti Al Ti Al Ti Al Ti Al Ti Al Ti Al Ti Al Ti Al", "substrate_atoms": 80, "positions_from_the_learned_potential_A": [[2.48, 4.3, 6.54], [1.58, 2.68, 6.81], [4.01, 1.6, 6.81], [1.86, 0.02, 6.81], [4.96, 2.87, 7.77], [2.48, 1.43, 7.93], [0.87, 1.6, 8.92], [3.43, 2.75, 8.92], [0.67, 4.25, 8.92], [2.48, 4.3, 9.74], [0.0, 2.87, 10.64], [4.11, 1.25, 11.42], [1.51, 0.12, 11.42], [1.83, 2.93, 11.42], [2.48, 1.43, 12.33], [2.48, 4.3, 12.63], [3.34, 0.19, 13.54], [0.97, 1.31, 13.54], [3.13, 2.8, 13.54], [4.97, 2.87, 14.32], [2.48, 1.43, 15.24], [4.11, 4.11, 16.02], [1.51, 2.99, 16.02], [4.32, 1.5, 16.02], [0.0, 0.0, 16.93], [4.97, 2.87, 17.23], [3.34, 3.05, 18.13], [0.97, 4.18, 18.13], [0.65, 1.37, 18.13], [2.48, 1.44, 18.85], [2.46, 4.3, 19.78], [1.63, 2.69, 20.62], [4.02, 1.55, 20.67], [1.85, 0.04, 20.68], [0.01, 2.87, 21.58], [2.49, 1.44, 21.78], [0.91, 1.63, 22.71], [3.44, 2.69, 22.82], [0.62, 4.27, 22.65], [0.05, 0.0, 23.29], [0.0, 8.6, 6.54], [4.06, 6.98, 6.81], [1.53, 5.9, 6.81], [4.34, 4.32, 6.81], [2.48, 7.17, 7.77], [4.97, 5.73, 7.93], [3.35, 5.9, 8.92], [0.95, 7.05, 8.92], [3.15, 8.55, 8.92], [0.0, 8.6, 9.74], [2.48, 7.17, 10.64], [1.62, 5.55, 11.42], [3.99, 4.42, 11.42], [4.32, 7.23, 11.42], [0.0, 5.73, 12.33], [4.97, 8.6, 12.63], [0.86, 4.49, 13.54], [3.46, 5.61, 13.54], [0.65, 7.1, 13.54], [2.48, 7.17, 14.32], [4.97, 5.73, 15.24], [1.62, 8.41, 16.02], [3.99, 7.29, 16.02], [1.83, 5.8, 16.02], [2.48, 4.3, 16.93], [2.48, 7.17, 17.23], [0.86, 7.35, 18.13], [3.46, 8.48, 18.13], [3.13, 5.67, 18.13], [0.0, 5.73, 18.82], [0.02, 8.6, 19.8], [4.08, 7.02, 20.68], [1.53, 5.87, 20.62], [4.27, 4.35, 20.62], [2.48, 7.16, 21.63], [4.96, 5.73, 21.73], [3.41, 5.93, 22.82], [0.96, 6.99, 22.72], [3.1, 8.59, 22.87], [2.43, 4.3, 23.27], [1.86, 2.88, 34.31], [4.36, 4.31, 34.42], [3.47, 2.88, 32.05], [0.99, 4.31, 32.07], [0.11, 2.88, 29.78], [2.59, 4.31, 29.78], [1.72, 2.87, 27.51], [4.18, 4.31, 27.48], [3.32, 2.83, 25.2], [0.82, 4.31, 25.26], [1.86, 5.74, 34.31], [4.36, 7.18, 34.42], [3.47, 5.74, 32.05], [0.99, 7.18, 32.07], [0.11, 5.75, 29.78], [2.59, 7.18, 29.78], [1.72, 5.75, 27.51], [4.19, 7.19, 27.49], [3.31, 5.79, 25.19], [0.78, 7.15, 25.28], [1.86, 0.01, 34.31], [4.36, 1.44, 34.42], [3.47, 0.01, 32.05], [0.99, 1.45, 32.07], [0.11, 0.01, 29.78], [2.59, 1.45, 29.78], [1.72, 0.01, 27.53], [4.19, 1.43, 27.48], [3.24, 0.01, 25.19], [0.79, 1.47, 25.27]], "relaxed_positions_A": [[2.48, 4.3, 6.54], [1.58, 2.68, 6.81], [4.01, 1.6, 6.81], [1.86, 0.02, 6.81], [4.96, 2.87, 7.77], [2.48, 1.43, 7.93], [0.87, 1.6, 8.92], [3.43, 2.75, 8.92], [0.67, 4.25, 8.92], [2.48, 4.3, 9.74], [0.0, 2.87, 10.64], [4.11, 1.25, 11.42], [1.51, 0.12, 11.42], [1.83, 2.93, 11.42], [2.48, 1.43, 12.33], [2.48, 4.3, 12.63], [3.34, 0.19, 13.54], [0.97, 1.31, 13.54], [3.13, 2.8, 13.54], [4.97, 2.87, 14.32], [2.48, 1.43, 15.24], [4.11, 4.11, 16.02], [1.51, 2.99, 16.02], [4.32, 1.5, 16.02], [0.0, 0.0, 16.93], [4.97, 2.87, 17.23], [3.34, 3.05, 18.13], [0.97, 4.18, 18.13], [0.65, 1.37, 18.13], [2.49, 1.44, 18.9], [2.46, 4.3, 19.84], [1.63, 2.68, 20.59], [4.02, 1.54, 20.66], [1.88, 0.04, 20.67], [0.01, 2.86, 21.59], [2.5, 1.44, 21.8], [0.91, 1.61, 22.67], [3.43, 2.7, 22.81], [0.65, 4.26, 22.63], [0.11, 0.0, 23.39], [0.0, 8.6, 6.54], [4.06, 6.98, 6.81], [1.53, 5.9, 6.81], [4.34, 4.32, 6.81], [2.48, 7.17, 7.77], [4.97, 5.73, 7.93], [3.35, 5.9, 8.92], [0.95, 7.05, 8.92], [3.15, 8.55, 8.92], [0.0, 8.6, 9.74], [2.48, 7.17, 10.64], [1.62, 5.55, 11.42], [3.99, 4.42, 11.42], [4.32, 7.23, 11.42], [0.0, 5.73, 12.33], [4.97, 8.6, 12.63], [0.86, 4.49, 13.54], [3.46, 5.61, 13.54], [0.65, 7.1, 13.54], [2.48, 7.17, 14.32], [4.97, 5.73, 15.24], [1.62, 8.41, 16.02], [3.99, 7.29, 16.02], [1.83, 5.8, 16.02], [2.48, 4.3, 16.93], [2.48, 7.17, 17.23], [0.86, 7.35, 18.13], [3.46, 8.48, 18.13], [3.13, 5.67, 18.13], [-0.0, 5.73, 18.88], [0.04, 8.59, 19.86], [4.08, 7.01, 20.67], [1.53, 5.87, 20.6], [4.28, 4.35, 20.61], [2.48, 7.15, 21.64], [4.96, 5.73, 21.75], [3.4, 5.93, 22.81], [0.95, 7.01, 22.68], [3.11, 8.59, 22.9], [2.43, 4.3, 23.36], [1.8, 2.87, 34.45], [4.3, 4.3, 34.57], [3.41, 2.87, 32.2], [0.93, 4.3, 32.22], [0.05, 2.87, 29.92], [2.54, 4.3, 29.92], [1.65, 2.86, 27.64], [4.14, 4.3, 27.6], [3.32, 2.81, 25.3], [0.81, 4.31, 25.39], [1.8, 5.73, 34.45], [4.3, 7.17, 34.57], [3.41, 5.73, 32.2], [0.93, 7.17, 32.22], [0.05, 5.74, 29.92], [2.54, 7.17, 29.92], [1.65, 5.75, 27.64], [4.14, 7.19, 27.61], [3.31, 5.8, 25.29], [0.74, 7.17, 25.45], [1.8, 0.0, 34.45], [4.3, 1.43, 34.57], [3.41, 0.0, 32.2], [0.93, 1.44, 32.22], [0.05, 0.0, 29.92], [2.54, 1.44, 29.92], [1.67, 0.0, 27.66], [4.14, 1.41, 27.61], [3.18, 0.0, 25.15], [0.75, 1.43, 25.44]], "largest_force_eV_per_A": 0.078}, "run_times": ["structure search with the learned potential PET-MAD and D3 (110 atoms): 352 s on 16 vCPUs (AMD EPYC).", "r²SCAN+rVV10 potentials and edges of a bulk crystal in our DFT code (10 atoms): 5 s on 16 vCPUs (AMD EPYC).", "HSE06 band edges of a bulk crystal in our DFT code (10 atoms): 26 s on 16 vCPUs (Intel Xeon).", "r²SCAN+rVV10 relaxation of a slab in our DFT code, 3 runs (30 to 110 atoms): 30 to 326 s each on 16 vCPUs (Intel Xeon).", "r²SCAN+rVV10 single point of a slab in our DFT code, 3 runs (30 to 110 atoms): 42 to 324 s each on 16 vCPUs (AMD EPYC, Intel Xeon)."]}